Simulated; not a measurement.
{"formula": "Sc4Co3Pt", "space_group": "R-3m", "property": "plasma frequency and Fermi velocity", "method": {"name": "r²SCAN", "program": "The DFT code and BoltzTraP2 26.3.1", "known_error": "In our tests on 28 metals, its plasma frequencies missed the measured ones by 13% in the median and were mostly too high, most of all in the magnets Fe and FeSn, at 1.7 and 2.6 times the measured."}, "notes": ["BoltzTraP2 interpolated the bands from 396 irreducible k-points. The sums over the Fermi surface are at 300 K, without spin–orbit coupling. The plasma frequency is Drude's, unscreened. All electrons are taken to have one mean free path λ, which isn't calculated. Correlations that make electrons heavier are left out.", "These are the figures of the magnetic order that is given, and can change much with that order.", "The remaining notes are on the crystal's structure and ground state.", "r²SCAN can give a metal moments that are too large, or that the real one lacks, and can choose the wrong order."], "caution": "The crystal's structure or ground state is in some doubt; see the notes after the results.", "structure": {"cell": {"a": 4.505, "c": 22.057}, "sites": [["Sc", "6c", 0, 0, 0.122], ["Sc", "6c", 0, 0, 0.3721], ["Co", "3a", 0, 0, 0], ["Co", "6c", 0, 0, 0.2497], ["Pt", "3b", 0, 0, 0.5]], "relaxed_in": "r²SCAN", "starting_structure": "a guess, made by putting other elements into another crystal's structure, and relaxing or resizing it with learned potentials"}, "values": {"plasma_frequency_eV": 4.4, "rms_fermi_velocity_1e5_m_per_s": 5.9, "resistivity_times_mean_free_path_1e-16_ohm_m2": 15.6, "lowest_plasma_frequency_eV": 4.35, "highest_plasma_frequency_eV": 4.5, "resistivity_times_mean_free_path_along_best_axis_1e-16_ohm_m2": 15.1, "resistivity_times_mean_free_path_along_worst_axis_1e-16_ohm_m2": 15.8, "spin_polarisation_of_current_percent": 67}, "ground_state": {"method": "r²SCAN", "program": "dft", "energy_above_hull_meV_per_atom": 0, "magnetic_order": "ferromagnetic"}, "notes_on_the_results": {"notes": ["The plasma frequency is 4.35 eV in the ab plane and 4.50 along c, with a root mean square of 4.40.", "The resistivity times λ is 15.8 × 10⁻¹⁶ Ω m² in the ab plane and 15.1 along c, with a harmonic mean of 15.6.", "The mean plasma frequency is 4.02 eV for the majority spin and 1.79 eV for the minority spin, which add in squares. In these sums the two spins have 0.25 and 0.09 states per eV and atom, with root-mean-square velocities of 6.28 and 4.66 × 10⁵ m/s. With one relaxation time, the current's spin polarisation is 67%, in favour of the majority spin.", "The remaining notes are on the crystal's structure and ground state.", "Learned potentials relaxed some other structures of this formula and put them higher, and DFT didn't calculate them, so one may still be lower."]}, "run_times": {"this_property": ["r²SCAN single point with band energies, 5 runs (8 atoms, 864 k-points, spin-polarised): from 16 s (bands at 58 k-points) to 25 s (bands at 396 k-points) on 16 vCPUs (AMD EPYC), summing to 1.8 min.", "BoltzTraP2, band interpolation and Boltzmann transport, 3 runs (8 atoms, 6 bands): from 8 s (58 irreducible k-points) to 10 s (169 irreducible k-points) on 4 vCPUs (AMD EPYC), summing to 27 s.", "Together these used 30 vCPU-minutes."]}}